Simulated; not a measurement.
{"formula": "Zr2Ir12Si7", "space_group": "P-3", "property": "Bader charges", "method": {"name": "r²SCAN, with Bader's analysis of the density", "program": "our DFT code", "known_error": "In our tests on over 100 crystals, our DFT code's and VASP's mean charges of an element differed by 0.01 e in the median, and by about 0.3 e at most, in perchlorates, where our DFT code's match a calculation with all the electrons."}, "notes": ["Sites are numbered by element in the order of the structure's list, and are given only where an element's atoms differ by 0.05 e or more.", "A Bader charge is not an oxidation state: in a salt it's usually smaller, and in an alloy it also counts how the atoms share the space.", "Our own script averages the atoms' charges, and gives any maximum of the density on a bond between two like atoms of a non-metal or metalloid to those atoms.", "Electrons between the atoms, as in an electride, count as an atom's unless the density has a maximum there.", "The values leave out spin–orbit coupling."], "structure": {"cell": {"a": 9.652, "c": 3.815}, "sites": [["Zr", "2d", "1/3", "2/3", 0.2474], ["Ir", "6g", 0.0689, 0.4476, 0.7484], ["Ir", "6g", 0.1202, 0.2657, 0.245], ["Si", "1a", 0, 0, 0], ["Si", "6g", 0.1155, 0.7082, 0.7475]], "relaxed_in": "r²SCAN", "starting_structure": "a guess, made by putting other elements into another crystal's structure, and relaxing or resizing it with learned potentials"}, "values": {"mean_charges_e": {"Zr": 1.9, "Ir": -1.21, "Si": 1.54}, "charges_of_unlike_sites_e": {"Ir1": -1.43, "Ir2": -1.0, "Si1": 1.48, "Si2": 1.55}, "mean_basin_volumes_Å3": {"Zr": 13.4, "Ir": 18.9, "Si": 7.7}}, "ground_state": {"method": "r²SCAN", "program": "our DFT code", "energy_above_hull_meV_per_atom": 0, "magnetic_order": "none"}, "run_times": {"this_property": ["Our DFT code, r²SCAN single point with Bader charges (21 atoms, 325 k-points): 65 s on 16 vCPUs (Intel Xeon)."]}}